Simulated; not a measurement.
{"what": "One Ar atom of 50 eV hits α-quartz SiO₂(0001) with 9.7 geminal silanols per nm², after 9.7 exchanges per nm² of OH for F, along the normal, as an ion from a plasma would", "aimed_at": "point 1 of an evenly scattered sequence", "series": "Other records change one of the energy, the projectile, the angle, the aim and the surface.", "method": "Born–Oppenheimer dynamics on r²SCAN forces from plane-wave PAW DFT in VASP, at a cutoff of 400 eV, with the PAW files Si_GW, O_GW_new, H_GW, F_GW_new and Ar_GW, the Γ point, Gaussian smearing of 0.08 eV and no dipole correction. Our script moved the atoms by velocity Verlet, with a varying time step. The slab was relaxed in r²SCAN, to forces of 0.04 eV/Å, and starts at rest, with no thermal or zero-point motion. The Ar arrives as a neutral atom with 50 eV far from the surface, and stands for an ion that has been neutralised on its way in. The atoms at the slab's back are on weak springs, with friction and a mass of at least 16 daltons, so that they take up the shock as a deep solid would. Atoms over 4.8 Å to the side of the first contact have a weaker friction, which takes up what would have spread sideways, unless the projectile has touched them or they're off their sites. Spin-polarised states are tried as atoms come loose. They're also tried every 70 steps while a bond is broken. If a trial's state is lower, and the atom or group that gains the moment is loose, that gets the difference back as motion, having been pulled back by too high a state. Otherwise the difference is lost. Whatever comes clear of the slab is taken out of the cell, and its energy is corrected for the rest of its way by calculating it and the slab apart. The run ends 60 fs after the last atom had 1 eV or was on its way out, or at a limit of time or steps. It goes on for up to 510 fs after the hardest collision while a halogen, or a projectile heavier than He, is driven in and most of the energy is potential, since it may then rebound. If a bond has changed, an atom other than H is over 2 Å from its place, or the slab has gained or lost an atom, it's then relaxed with its back held, which is a sudden quench.", "surface": "The slab was cut from the bulk crystal, with five planes of Si. Its lowest layers are held at the bulk's places, and their cut bonds are capped with OH. Its top was annealed with the learned potential PET-MAD-S 1.6, and r²SCAN+rVV10 then chose among several forms. The modified layer is the lowest of 47,243 structures that a search on learned potentials tried, of which r²SCAN+rVV10 in our DFT code relaxed and ranked the best. It needn't be the form that a plasma leaves. The cell is Si₃₅O₇₀F₁₄H₁₄, over 144 Å², and 9.5 Å thick. Here only 49 atoms count as its back, and the rest are free. Before the impact, as judged by distance, 14 of the cell's 14 F atoms are already bonded to the host (as 7 SiF₂).", "known_errors": "This is one trajectory, and no yield or mean. The first collision changes smoothly with the aim and the energy, but what leaves and what damage stays can change wholly with a shift of a few tenths of an Å, as a real surface's vibrations would bring. The surface is undamaged, where one under a plasma is soon disordered. The electrons stay in their ground state, so an ion's neutralisation energy and any heating of the electrons are left out. Along the part of its path that lies no more than 1 Å outside the slab, Lindhard and Scharff's formula puts the projectile's loss to them at 2.2 eV (4% of its energy), which is only a rough guide for so slow an atom, and ignores the slab's gap, which should lessen it. The usual cells' sizes and frictions were tested with the learned potential NEP89 and a ZBL repulsion, on 780 impacts of Ar at 25 to 75 eV on 13 surfaces, against cells of about 800 to 1,500 atoms, which for the amorphous ones were wider but no deeper. The projectile's fate was the same in 97%, and the energy that it kept differed by a mean 0.4% of the impact's. Where either cell lost an atom off its top, both lost as many in about 70%. The counts of broken bonds differed by 28% of their mean. This sort of impact hasn't been checked against measurements.", "depths": "Depths count down from the host's top, which is the highest atom of its own elements in the slab at rest, outside any loose molecule, and are negative above that. Bonds are judged by distance.", "first_atoms_near_the_line_of_flight_in_r²SCAN": [{"atom": "F", "depth_Å": -1.31, "off_the_line_by_Å": 1.19, "bonded_to": "1 Si", "its_shortest_bond_Å": 1.57, "Bader_charge_e": -0.82}, {"atom": "Si", "depth_Å": 0.0, "off_the_line_by_Å": 1.39, "bonded_to": "2 O and 2 F", "its_shortest_bond_Å": 1.57, "Bader_charge_e": 3.25}, {"atom": "O", "depth_Å": 1.15, "off_the_line_by_Å": 0.3, "bonded_to": "2 Si", "its_shortest_bond_Å": 1.61, "Bader_charge_e": -1.61}, {"atom": "Si", "depth_Å": 1.76, "off_the_line_by_Å": 1.2, "bonded_to": "4 O", "its_shortest_bond_Å": 1.61, "Bader_charge_e": 3.24}], "outcome_in_r²SCAN": "The Ar is reflected, and keeps 2.34 eV (4.7% of its energy). Nothing else leaves within 459 fs. Once relaxed, atoms of the slab that have moved by over 1 Å: 1 Si, 1 O and 2 F (the deepest began 1.8 Å beneath the host's top). The furthest move is 2.71 Å. Bonds between its remaining atoms that are broken: 1 Si–O. New ones: 2 Si–O (1.79 to 1.90 Å).", "the_trajectory_in_r²SCAN": {"fs": 459, "steps": 220, "the_projectile's_greatest_depth_Å": 0.72, "its_closest_approaches_Å": {"F": 1.6, "O": 1.67, "Si": 1.6}, "falls_to_a_lower_electronic_state": ["0.07 eV at 104 fs"], "what_came_clear": [{"what": "Ar", "through": "the top", "clear_after_fs": 379, "kinetic_energy_far_away_eV": 2.34, "degrees_from_the_normal": 11, "turned_by_degrees": 169, "cost_of_the_rest_of_its_way_when_taken_out_eV": 0.03}], "greatest_kinetic_energy_of_one_of_the_slab's_atoms_eV": {"Si": {"in_the_trajectory": 5.13, "from_a_head-on_collision_of_two_free_atoms": 48.48}, "O": {"in_the_trajectory": 8.01, "from_a_head-on_collision_of_two_free_atoms": 40.84}, "F": {"in_the_trajectory": 10.42, "from_a_head-on_collision_of_two_free_atoms": 43.68}}, "where_the_energy_is_at_the_end_eV": {"the_motion_of_all_that_left": 2.34, "the_motion_of_all_that_stayed": 9.03, "potential_energy": 13.89, "taken_up_by_friction": 25.65, "lost_in_changes_of_electronic_state": 0.07, "lost_by_the_total's_error": -0.98}, "some_steps": {"columns": ["fs", "the projectile's depth, Å", "its kinetic energy, eV", "its nearest atom, Å", "the slab's kinetic energy, eV", "the potential energy, eV"], "rows": [[0.8, -4.33, 50.01, "F 3.25", 0.0, -0.01], [5.0, -3.68, 49.88, "F 2.65", 0.0, 0.1], [9.2, -3.03, 48.74, "F 2.10", 0.02, 1.19], [13.5, -2.38, 43.26, "F 1.68", 0.75, 5.94], [18.2, -1.75, 36.25, "F 1.66", 6.34, 7.34], [23.2, -1.13, 34.76, "Si 2.09", 10.91, 4.2], [28.3, -0.54, 29.6, "O 1.96", 9.68, 10.59], [34.3, 0.02, 17.03, "O 1.68", 11.76, 21.1], [39.0, 0.32, 6.97, "Si 1.60", 19.27, 23.64], [81.8, 0.31, 0.14, "F 2.26", 18.77, 29.94], [204.6, 0.63, 0.21, "F 2.51", 14.99, 25.49], [322.2, -1.48, 1.8, "F 2.31", 13.42, 17.62], [378.8, -3.25, 2.37, "F 3.71", 10.84, 16.3], [420.4, null, null, null, 9.97, 14.83]]}}, "the_hardest_collision": {"about": "The step with the greatest force on the projectile, before anything had left. Its potential energy counts from the slab at rest and the projectile far away, and is a single point in each method on r²SCAN's structures.", "fs": 39.0, "depth_Å": 0.32, "nearest_atom": "Si", "distance_Å": 1.6, "r²SCAN_force_eV_per_Å": 33.7, "the_projectile's_kinetic_energy_eV": 6.97, "potential_energy_eV": {"r²SCAN": 23.64, "r²SCAN+rVV10": 23.39, "PBEsol": 22.44, "RPBE": 24.41}, "the_methods'_spread": "1.97 eV, which is 4% of the impact's energy"}, "afterwards": {"about": "The slab was relaxed in r²SCAN to forces of 0.04 eV/Å, which can leave a few tenths of an eV of strain. The lasting energy is that of this slab, and of each atom or group that was taken out, relaxed and at rest, over the untouched slab's and the free projectile's. The other methods' are single points on r²SCAN's structures.", "lasting_energy_eV (negative is downhill)": {"r²SCAN": 4.03, "r²SCAN+rVV10": 4.0, "PBEsol": 3.56, "RPBE": 3.75}, "methods_on_its_sign": "they agree", "starting_places_with_no_like_atom_within_1_Å": "1 Si, 1 O and 2 F", "the_furthest_moves_of_over_1_Å": ["F from -2.95 -2.24 1.31 to -0.94 -1.82 -0.46", "O from -1.13 -1.94 -0.55 to -0.80 -4.45 -0.42", "F from -1.77 -4.27 0.38 to -2.25 -3.10 1.28", "Si from -0.75 -0.93 -1.76 to -0.23 -0.04 -2.62"]}, "starting_structure": {"about": "36 atoms at and beneath the first contact, relaxed in r²SCAN. All places are in Cartesian Å, with x and y from the aim, and z from the host's top. The line of flight crosses x = y = 0 at z = 3.29.", "cell": [[6.439, 11.153, 0.0], [-12.878, 0.0, 0.0], [0.0, 0.0, 23.5]], "r²SCAN_gap_on_these_k-points_eV": 6.55, "atoms": ["F 0.72 0.94 1.31", "F -2.95 -2.24 1.31", "F 1.63 -3.84 1.30", "F -3.87 2.54 1.31", "F 1.92 -1.09 0.37", "F -2.68 0.51 0.38", "F 0.98 3.69 0.38", "F -1.77 -4.27 0.38", "Si 1.35 0.34 0.00", "Si -2.33 -2.85 0.00", "Si -3.25 1.93 0.00", "Si 2.27 -4.44 0.00", "Si 0.43 5.12 0.00", "O -1.13 -1.94 -0.55", "O 2.55 1.25 -0.55", "O -2.05 2.84 -0.55", "O 3.47 -3.53 -0.55", "O -3.46 -2.98 -1.15", "O -4.38 1.80 -1.15", "O 0.22 0.21 -1.15", "O 1.15 -4.57 -1.16", "O 4.82 -1.38 -1.16", "Si -0.75 -0.93 -1.76", "Si 2.93 2.26 -1.76", "Si -1.67 3.85 -1.76", "Si 3.85 -2.53 -1.76", "O -2.07 -0.23 -2.38", "O 2.54 -1.82 -2.38", "O 1.61 2.96 -2.37", "O -0.02 -1.75 -2.95", "O -0.94 3.02 -2.95", "O 3.66 1.44 -2.95", "Si 1.45 -2.02 -3.56", "Si 0.53 2.76 -3.56", "Si -3.15 -0.43 -3.56", "O 0.58 1.26 -4.15"]}, "run_times": ["r²SCAN relaxation in VASP (133 atoms): 771 s on 32 vCPUs (AMD EPYC).", "single points of a free atom or molecule in VASP, in several spin states (r²SCAN) (1 atoms): 32 s on 16 vCPUs (AMD EPYC).", "a leg of a r²SCAN trajectory in VASP, 4 runs (134 atoms): 823 to 7,760 s each on 32 vCPUs (AMD EPYC, Intel Xeon).", "r²SCAN relaxation in VASP, after an impact (133 atoms): 4,007 s on 32 vCPUs (Intel Xeon).", "single points in VASP (r²SCAN, r²SCAN+rVV10, PBEsol, RPBE), 3 runs (133 to 134 atoms): 204 to 432 s each on 32 vCPUs (AMD EPYC, Intel Xeon).", "single points of a free atom or molecule in VASP, in several spin states (r²SCAN, r²SCAN+rVV10, PBEsol, RPBE) (1 atoms): 54 s on 16 vCPUs (AMD EPYC).", "r²SCAN single point in VASP, with Bader's charges by critic2 (133 atoms): 156 s on 32 vCPUs (AMD EPYC)."]}